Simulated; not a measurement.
{"property": "ideal tensile strength", "host": "Cu", "host_structure": "fcc", "load": "tension along [1 1 0]", "guest": "Al on 1 of 16 Cu sites", "cell": "Cu15Al", "series": ["The ideal strength of fcc Cu in tension along [1 1 0], with a guest on 1 of 16 Cu sites", "The ideal strength of fcc Cu in tension along [1 1 0], by its share of Al on Cu sites"], "definition": "The crystal is stretched along [1 1 0], which is z, with its atoms and the other five stresses relaxed. The x axis is along [0 0 1]. The guests form an ordered, neutral superlattice, whether or not so much would dissolve. Its planes of guests can set the peak, so a random solution's strength may be quite different. The ideal strength is the first peak of the true stress against the engineering strain, along a path that keeps the cell's periodicity and the symmetry that the load leaves. It is an upper bound for a crystal with no defects, and real ones usually fail far below it.", "method": "r²SCAN, PBEsol and RPBE each relaxed the crystal and followed its own path, in VASP 6.6.1 (a patched build), in a cell of 16 atoms with 729 k-points and Methfessel–Paxton smearing of 0.5 eV. All values are from plane waves to 600 eV and the PAW datasets Cu_GW and Al. Stresses were corrected for the basis's Pulay stress. An optimiser of ours relaxed whatever the load's symmetry leaves free, until what was left should change the stress by about 1% or 0.02 GPa, though a point, even the peak, can be some 6% high where the crystal is about to give way. The highest point was then nudged, within that symmetry, and relaxed again more tightly. A fall of under 2% or 0.12 GPa isn't counted as a peak. The peak is the highest calculated point, so its strain can be off by half a step, and its stress can be about 2% low. The runs had no spin. With no load, the cell was also relaxed from a shake, which found nothing over 0.015 eV lower. The pure host's path, on its own usual k-mesh, was tested near its highest stress, and further back if it was unstable there. The test took the phonons by finite displacements (Phonopy), at the 32 wavevectors of a supercell of 32 atoms with 288 k-points, and long waves in every direction from the elastic constants under that stress. It misses instabilities at other wavevectors, and any that has healed by that strain. Wavevectors are in the conventional cell's reciprocal vectors. There is no spin–orbit coupling, zero-point motion or temperature.", "known_errors": "Values of this sort haven't been checked against measurements. In a sample of cases, a finer k-mesh with less smearing moved most peaks by under 1%, but several metals' by up to 7%. Where a curve pauses, the mesh can also decide whether that pause counts as the first peak, and so change the value severalfold. Single points in a second code, our DFT code, on the same structures gave most peak stresses within 2%, and all over 1 GPa within 6%. A metal's first slope is less certain than its peak. In tests of a metal with a guest, the finer mesh moved changes from the pure host of under 20% by up to 2 percentage points, so a smaller change means little.", "peak_stress_GPa": {"r2SCAN": 4.97, "PBEsol": 5.23, "RPBE": 4.27}, "agreement": "The methods span 0.96 GPa, or 20% of their mean size.", "strain_at_the_peak_percent": {"r2SCAN": 6.9, "PBEsol": 7.5, "RPBE": 7.5}, "how_the_path_ends": {"r2SCAN, PBEsol and RPBE": "The stress passes through a smooth peak."}, "earlier_instability": "Whether a distortion that the path forbids sets in earlier wasn't tested. In r²SCAN, in the pure host, no tested phonon or long wave is clearly unstable at a strain of 6.2%, where the stress is 98% of its highest.", "pure_host_peak_stress_on_the_same_k_points_GPa": {"r2SCAN": 5.43, "PBEsol": 5.67, "RPBE": 4.43}, "change_from_the_pure_host_percent": {"r2SCAN": -8.6, "PBEsol": -7.8, "RPBE": -3.6}, "agreement_on_the_change": "The methods agree on the sign. They span 5 percentage points, or 75% of their mean size.", "unstrained_crystal": {"space_group": "Im-3m (229)", "conventional_cell_to_which_the_indices_refer_as_a_mean_over_the_supercell": {"r2SCAN": {"a_ang": 3.59}, "PBEsol": {"a_ang": 3.581}, "RPBE": {"a_ang": 3.687}}, "volume_that_the_guest_adds_good_to_about_1_r2SCAN_ang3": 2.6, "structure_r2SCAN": {"cell_ang": [[3.59, 0.0, 5.077], [3.59, -5.077, 0.0], [3.59, 5.077, 0.0]], "atoms_ang": ["Cu 1.801 1.273 1.273", "Cu 3.590 2.539 2.538", "Cu 5.380 3.804 3.804", "Cu 1.801 -1.273 1.273", "Cu 3.590 0.000 2.530", "Cu 5.391 1.273 3.804", "Cu 3.590 2.531 0.000", "Cu 3.590 -2.539 2.538", "Cu 5.391 -1.273 3.804", "Cu 3.590 0.000 0.000", "Cu 5.380 1.273 1.273", "Cu 5.380 -3.804 3.804", "Cu 3.590 -2.531 0.000", "Cu 5.380 -1.273 1.273", "Cu 7.180 0.000 2.546", "Al 0.000 0.000 0.000"]}}, "path_r2SCAN": {"columns": ["strain_percent", "stress_GPa", "energy_meV_per_atom", "volume_change_percent", "strain_along_x_percent", "strain_along_y_percent", "the_Cu–Cu_bond_that_stretches_most_ang"], "rows": ["0.0 | -0.01 | 0.0 | 0.0 | 0.0 | 0.0 | 2.53", "1.0 | 1.41 | 0.5 | 0.3 | -0.9 | 0.2 | 2.558", "2.5 | 3.03 | 2.9 | 0.7 | -2.2 | 0.5 | 2.6", "5.0 | 4.69 | 9.9 | 1.2 | -4.6 | 1.1 | 2.672", "6.2 | 4.95 | 14.1 | 1.3 | -6.1 | 1.5 | 2.708", "6.9 | 4.97 | 16.4 | 1.4 | -6.9 | 1.8 | 2.727", "7.5 | 4.94 | 18.3 | 1.4 | -7.5 | 2.0 | 2.744", "8.1 | 4.81 | 20.4 | 1.4 | -8.3 | 2.3 | 2.762", "8.8 | 4.66 | 22.4 | 1.4 | -9.1 | 2.6 | 2.78", "10.0 | 3.85 | 26.0 | 1.2 | -11.1 | 3.6 | 2.818"]}, "path_PBEsol_strain_percent_and_stress_GPa": "0.0 0.01; 1.0 1.42; 2.5 3.11; 5.0 4.82; 6.2 5.18; 6.9 5.18; 7.5 5.23; 8.1 5.11; 8.8 4.9; 10.0 4.35", "path_RPBE_strain_percent_and_stress_GPa": "0.0 0.01; 1.0 1.19; 2.5 2.5; 5.0 3.9; 6.2 4.23; 7.5 4.27; 8.1 4.22; 8.8 4.07; 10.0 3.58", "at_the_highest_stress_r2SCAN": {"space_group": "Fmmm (69)", "stresses_xx_yy_zz_yz_xz_xy_GPa_tension_positive": [-0.02, -0.01, 4.97, 0.0, 0.0, 0.0], "bonds_in_the_cell_with_their_lengths_unstrained_and_here_ang": ["2 Cu–Cu: 2.53 to 2.73", "4 Cu–Cu: 2.55 to 2.73", "4 Cu–Cu: 2.53 to 2.70", "4 Cu–Cu: 2.54 to 2.71", "2 Cu–Al: 2.55 to 2.70", "2 Cu–Cu: 2.53 to 2.59", "4 Cu–Cu: 2.53 to 2.57", "7 more sets", "8 Cu–Cu: 2.54 to 2.51", "8 Cu–Cu: 2.55 to 2.51", "8 Cu–Cu: 2.53 to 2.49"], "structure": {"cell_ang": [[3.344, 0.0, 5.429], [3.344, -5.168, 0.0], [3.344, 5.168, 0.0]], "atoms_ang": ["Cu 1.688 1.297 1.365", "Cu 3.344 2.584 2.715", "Cu 5.000 3.870 4.064", "Cu 1.688 -1.297 1.365", "Cu 3.344 0.000 2.727", "Cu 5.032 1.297 4.064", "Cu 3.344 2.592 0.000", "Cu 3.344 -2.584 2.715", "Cu 5.032 -1.297 4.064", "Cu 3.344 0.000 0.000", "Cu 5.000 1.297 1.365", "Cu 5.000 -3.870 4.064", "Cu 3.344 -2.592 0.000", "Cu 5.000 -1.297 1.365", "Cu 6.688 0.000 2.702", "Al 0.000 0.000 0.000"]}}, "run_times": ["r²SCAN relaxation of the crystal, in VASP, 2 runs (1 atoms): 19 to 227 s each on 16 vCPUs (AMD EPYC).", "r²SCAN relaxations of the crystal with its guest, in VASP (16 atoms): 2,553 s on 32 vCPUs (AMD EPYC).", "r²SCAN relaxations along the path, in VASP, 5 runs (16 atoms): 1,236 to 2,428 s each on 32 vCPUs (AMD EPYC, Intel Xeon).", "r²SCAN relaxations along the path, in VASP, 3 runs (1 atoms): 494 to 1,448 s each on 16 vCPUs (AMD EPYC).", "r²SCAN phonons and stiffness of the unstrained crystal, in VASP (32 atoms): 7,975 s on 32 vCPUs (AMD EPYC).", "r²SCAN phonons and stiffness of the strained crystal, in VASP (32 atoms): 3,327 s on 32 vCPUs (AMD EPYC).", "PBEsol relaxation of the crystal, in VASP (16 atoms): 186 s on 32 vCPUs (AMD EPYC).", "PBEsol relaxations along the path, in VASP, 4 runs (16 atoms): 1,062 to 1,525 s each on 32 vCPUs (AMD EPYC, Intel Xeon).", "RPBE relaxation of the crystal, in VASP (16 atoms): 269 s on 32 vCPUs (AMD EPYC).", "RPBE relaxations along the path, in VASP, 4 runs (16 atoms): 1,278 to 2,168 s each on 32 vCPUs (Intel Xeon).", "PBEsol relaxation of the crystal, in VASP (1 atoms): 31 s on 16 vCPUs (AMD EPYC).", "PBEsol relaxations along the path, in VASP (1 atoms): 369 s on 16 vCPUs (AMD EPYC).", "RPBE relaxation of the crystal, in VASP (1 atoms): 19 s on 16 vCPUs (AMD EPYC).", "RPBE relaxations along the path, in VASP (1 atoms): 271 s on 16 vCPUs (AMD EPYC)."]}